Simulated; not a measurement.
{"material": "amorphous Si₄₉Y₄₃Mg₈ oxide", "family": "silicate, aluminate and oxynitride glasses", "design": {"Al": 0, "Mg": 8, "Sr": 0, "La": 0, "Y": 43, "Sc": 0, "Ta": 0, "Ti": 0, "nitrogen": 0}, "nominal_atomic_percent": {"Si": 18.11, "Y": 15.9, "Mg": 2.96, "O": 63.03}, "method": "One small cell of this glass, which a learned potential quenched from the melt. r²SCAN in the DFT code relaxed the atoms without spin, in a cell whose volume the potential had set, and HSE06 was run on the result. A gap lies between a cell's highest filled and lowest empty levels at Γ, so tail and defect states count. The formation energy is from the elements' crystals and O₂ and N₂ molecules, with no correction. The quench is many orders of magnitude faster than any real melt's, and the glass has no hydrogen or pores, so a deposited film may be denser or lighter. This composition may crystallise or unmix when it is really melted.", "check_against_measurements": "None of these values has been checked against measurements.", "atoms_in_the_cell": {"Mg": 2, "O": 48, "Si": 14, "Y": 12}, "shows_crystalline_order": false, "formation_energy_ev_per_atom": -3.308, "r2scan_gap_ev": 4.584, "hse06_gap_ev": 5.629, "relaxation": {"converged": true, "steps": 5, "energy_change_ev": -0.092, "largest_force_left_ev_per_angstrom": 0.065}, "structure_from_the_learned_potential": {"cubic_cell_side_angstrom": 10.059, "positions_angstrom": {"Mg": [[9.781, 1.659, 7.453], [8.147, 9.215, 4.101]], "O": [[2.981, 6.821, 9.396], [5.192, 0.591, 0.801], [0.709, 8.185, 0.019], [9.645, 8.247, 2.672], [7.571, 1.222, 4.775], [5.998, 2.404, 2.437], [7.23, 7.38, 4.543], [9.175, 7.268, 7.854], [8.772, 8.96, 6.046], [8.371, 5.481, 1.522], [3.314, 4.029, 2.619], [2.626, 2.314, 0.954], [4.548, 4.814, 8.583], [2.527, 0.768, 5.794], [1.724, 2.145, 3.597], [0.611, 5.64, 9.369], [8.328, 4.861, 4.287], [0.474, 3.695, 2.128], [4.182, 8.212, 2.0], [4.669, 0.415, 3.377], [4.981, 7.459, 7.935], [5.563, 5.206, 4.245], [5.409, 5.473, 1.533], [8.101, 1.46, 0.017], [1.284, 7.992, 6.398], [0.595, 5.496, 6.672], [6.885, 9.532, 8.95], [6.884, 4.359, 9.959], [5.839, 9.91, 6.348], [0.421, 2.424, 5.786], [7.193, 9.86, 2.347], [5.762, 2.185, 8.903], [1.722, 6.161, 4.386], [6.882, 5.756, 6.426], [2.12, 9.485, 2.895], [9.804, 0.379, 3.883], [0.513, 2.342, 9.063], [5.859, 2.626, 6.089], [3.039, 3.351, 5.442], [3.77, 8.203, 4.551], [7.708, 1.491, 7.439], [3.125, 6.244, 6.732], [8.727, 4.5, 8.155], [6.924, 7.258, 0.242], [3.364, 9.673, 8.748], [0.205, 0.357, 1.335], [1.756, 6.293, 1.632], [0.174, 9.844, 8.011]], "Si": [[3.675, 9.154, 3.244], [6.975, 1.118, 8.976], [6.685, 1.223, 6.104], [1.713, 6.421, 5.956], [3.911, 6.219, 8.165], [1.51, 6.808, 0.126], [9.764, 5.698, 7.995], [0.514, 9.639, 2.735], [1.981, 2.172, 5.27], [7.025, 5.771, 4.77], [2.022, 3.065, 2.259], [5.883, 0.766, 2.244], [9.942, 8.59, 7.065], [6.885, 5.732, 0.854]], "Y": [[4.802, 3.15, 4.255], [9.954, 6.018, 2.945], [4.863, 3.307, 0.594], [3.779, 6.222, 3.009], [8.565, 9.075, 0.57], [4.917, 8.65, 9.977], [9.196, 3.5, 0.152], [1.648, 0.613, 9.717], [9.263, 2.462, 3.995], [3.604, 9.24, 6.612], [6.506, 4.053, 7.758], [6.959, 7.939, 6.92]]}}, "structure_relaxed_by_dft": {"cubic_cell_side_angstrom": 10.059, "positions_angstrom": {"Mg": [[9.792, 1.652, 7.436], [8.16, 9.234, 4.111]], "O": [[2.989, 6.826, 9.38], [5.186, 0.585, 0.805], [0.746, 8.213, 0.015], [9.648, 8.236, 2.676], [7.603, 1.219, 4.786], [5.98, 2.382, 2.451], [7.272, 7.373, 4.55], [9.183, 7.284, 7.854], [8.762, 8.982, 6.059], [8.354, 5.506, 1.522], [3.319, 4.004, 2.609], [2.606, 2.251, 0.983], [4.555, 4.839, 8.544], [2.518, 0.813, 5.836], [1.714, 2.164, 3.623], [0.606, 5.655, 9.376], [8.329, 4.83, 4.284], [0.476, 3.689, 2.115], [4.171, 8.196, 1.979], [4.657, 0.392, 3.377], [4.971, 7.484, 7.897], [5.577, 5.232, 4.241], [5.397, 5.453, 1.52], [8.076, 1.47, 0.043], [1.271, 7.989, 6.384], [0.588, 5.49, 6.673], [6.89, 9.537, 8.956], [6.879, 4.321, 9.972], [5.853, 9.924, 6.332], [0.428, 2.481, 5.799], [7.177, 9.845, 2.368], [5.751, 2.164, 8.895], [1.702, 6.148, 4.378], [6.887, 5.744, 6.426], [2.118, 9.482, 2.878], [9.837, 0.356, 3.915], [0.504, 2.335, 9.049], [5.883, 2.626, 6.088], [3.051, 3.385, 5.468], [3.762, 8.187, 4.53], [7.729, 1.489, 7.458], [3.113, 6.25, 6.716], [8.722, 4.523, 8.174], [6.903, 7.238, 0.226], [3.355, 9.668, 8.741], [0.163, 0.356, 1.358], [1.77, 6.291, 1.617], [0.215, 9.862, 7.991]], "Si": [[3.671, 9.133, 3.227], [6.979, 1.12, 8.983], [6.713, 1.232, 6.115], [1.698, 6.417, 5.948], [3.913, 6.243, 8.137], [1.522, 6.82, 0.112], [9.767, 5.713, 8.001], [0.515, 9.628, 2.737], [1.984, 2.219, 5.293], [7.052, 5.767, 4.773], [2.021, 3.048, 2.264], [5.865, 0.748, 2.251], [9.95, 8.604, 7.058], [6.872, 5.716, 0.839]], "Y": [[4.816, 3.193, 4.267], [9.953, 6.004, 2.928], [4.856, 3.264, 0.627], [3.776, 6.217, 2.988], [8.524, 9.068, 0.61], [4.901, 8.659, 9.952], [9.215, 3.502, 0.134], [1.621, 0.576, 9.723], [9.287, 2.454, 4.001], [3.603, 9.268, 6.618], [6.483, 4.05, 7.77], [6.975, 7.926, 6.9]]}}, "run_times": ["a learned potential's quench at 7 K/ps in LAMMPS, 4 melts to a run, 4 runs (400 to 403 atoms): 3,617 to 4,041 s each on 4 vCPUs (AMD EPYC).", "a learned potential's quench of 6 small cells in LAMMPS (78 atoms): 324 s on 4 vCPUs (AMD EPYC).", "r²SCAN relaxation, 6 runs (76 to 84 atoms): 18 to 52 s each on 16 vCPUs (Intel Xeon).", "r²SCAN single point, 6 runs (76 to 84 atoms): 6 to 13 s each on 16 vCPUs (AMD EPYC, Intel Xeon).", "HSE06 single point, 6 runs (76 to 84 atoms): 15 to 56 s each on 16 vCPUs (Intel Xeon)."]}